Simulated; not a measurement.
{"material": "C2/c Nb₂O₅(100) on R-3m Ba₃V₂O₈(0001)", "family": "junctions of semiconductors and insulators", "design": {"substrate": "Ba3V2O8", "film": "Nb2O5", "fit": 1}, "method": "One abrupt interface between two stoichiometric slabs in vacuum, at 0 K, with the film strained to the substrate. Indices are on the axes of each space group's standard setting. Each crystal was relaxed beforehand in r²SCAN+rVV10 in VASP. The learned potential PET-MAD ranked its faces and endings, and with D3 chose the arrangement, and but for magnetic metals and some other magnets set the film's thinning and inner displacements and each slab's far face, which DFT holds as they are. r²SCAN+rVV10 in our DFT code (PAW, 480 eV, dipole correction) relaxed up to 6 Å on each side of the interface, and the same atoms of each slab alone, for up to three pairs of endings. The values are those of the pair with the highest work of separation less the cost of its two cuts, which is the potential's less what the bare slabs gain in DFT. Band edges are those of the unstrained bulk crystals in HSE06, plus any spin–orbit shift from r²SCAN in VASP, lined up by the atoms' potentials in each slab's middle, and followed to the interface along any field there.", "check_against_measurements": {"summary": "The valence offsets were compared with published measurements on 103 pairs, whatever face was measured, and the conduction offsets on 40, many of them derived from measured gaps. They were 0.91 and 0.93 eV off (root mean square). Half of the valence offsets were within 0.38 eV, but 19 missed by over 1 eV, and the worst by 3.9 eV. Sorted afterwards, those with a face that is said to be made neutral by a partly filled plane, or with a warning of a field, did no better than predicting no change, and those with a gap of over 6 eV were about 1.2 eV off. The work and the dipole are unchecked. About a fifth of the library was added after this comparison: most of its magnets, ordered alloys and semimetals, every crystal of over 24 atoms, and those with Pr, Nd or a noble gas.", "properties": {"valence offset": {"bar": "missed, with a mean error in a change of 0.92 eV, against a bar of 0.35 and 1.76 for predicting no change", "least_change_taken_as_resolved": "0.95 eV"}, "conduction offset": {"bar": "missed, with a mean error in a change of 0.70 eV, against a bar of 0.35 and 1.42 for predicting no change", "least_change_taken_as_resolved": "0.95 eV"}}}, "known_limit": "Our DFT code often warns that a k-mesh, which is shifted off Γ, lacks the crystal's symmetry. For 107 bulk crystals with that warning, the HSE06 gaps were within 0.1 eV of VASP's. Its effect on the slabs is untested.", "warnings": ["Nothing tests how far the two crystals would react in time, or whether this interface could be grown. Other faces, endings or oxygen contents can give very different values."], "substrate": {"formula": "Ba3V2O8", "space_group": "R-3m", "lattice_lengths_A": [5.751, 5.751, 21.286], "face": "(0001)", "cells_in_the_ending": 1, "outer_planes_before_relaxing": "Ba, O₃ at 0.6 Å, V at 1.2 Å, BaO₂ at 2.7 Å", "on_the_relaxed_bare_face": "each element's outermost atom lies at a depth of 0.0 Å for Ba, 0.4 Å for O and 1.0 Å for V", "hse06_gap_eV": 5.34, "r2scan_rvv10_gap_without_spin_orbit_coupling_eV": 4.16, "spin_orbit_coupling_included": true, "bare_ionisation_energy_eV": 5.45, "bare_electron_affinity_eV": 0.11}, "film": {"formula": "Nb2O5", "space_group": "C2/c", "lattice_lengths_A": [12.77, 4.868, 5.545], "face": "(100)", "cells_in_the_ending": 1, "outer_planes_before_relaxing": "O₂, Nb₂ at 0.8 Å, O₂ at 1.2 Å, O₂ at 2.5 Å", "on_the_relaxed_bare_face": "each element's outermost atom lies at a depth of 0.0 Å for O and 0.7 Å for Nb", "note": "The lattice lengths are the unstrained crystal's, and the bare levels the strained film's.", "hse06_gap_eV": 4.11, "r2scan_rvv10_gap_without_spin_orbit_coupling_eV": 3.09, "spin_orbit_coupling_included": true, "bare_ionisation_energy_eV": 8.56, "bare_electron_affinity_eV": 4.46}, "fit": "2 cells of Nb₂O₅(100) on 2 of Ba₃V₂O₈(0001), with [001] along [1-210], in 57.3 Å² and 162 atoms; the film is strained by +3.7% and +2.3% in the plane and −2.1% along its normal", "values": {"valence_offset_eV": -0.66, "conduction_offset_eV": -1.9, "work_of_separation_J_per_m2": 0.69, "shortest_distance_across_A": 2.03, "interface_dipole_eV": 2.45, "alignment": "staggered (type II), with the lower conduction edge in Nb₂O₅ and the higher valence edge in Ba₃V₂O₈"}, "standard_errors": {}, "definitions": {"valence_offset_eV": "The film's valence edge less the substrate's.", "conduction_offset_eV": "The film's conduction edge less the substrate's.", "work_of_separation_J_per_m2": "The energy to part the interface into two relaxed slabs, with the film still strained.", "shortest_distance_across_A": "The shortest distance between an atom of the substrate and one of the film.", "interface_dipole_eV": "How far joining raises the film's levels against the substrate's, from where a common vacuum level puts them."}, "search": ["the learned potential PET-MAD, with D3's dispersion, relaxed 32 placings, and has a work of separation of 0.69 J/m² for this one", "Ba₃V₂O₈ ends, before relaxing and in one cell of its face, in Ba, O₃ at 0.6 Å, V at 1.2 Å, BaO₂ at 2.7 Å", "Nb₂O₅ ends, before relaxing and in one cell of its face, in O₂, Nb₂ at 0.8 Å, O₂ at 1.2 Å, O₂ at 2.5 Å"], "other_endings": [], "bonding": "shortest distance across 2.03 Å (Nb–O, the film's atom first); contacts within 1.17 times their covalent radii and 0.7 Å of both atoms' shortest: Nb–O 1.7 per nm² at 2.03 Å, O–Ba 8.7 per nm² at 2.64–3.28 Å, Nb–Ba 1.7 per nm² at 3.33 Å", "structure": {"cell_A": [[5.751, 0.0, 0.0], [0.0, 9.961, 0.0], [0.0, 0.0, 53.76]], "symbols": "Ba O O O V O Ba O V O O O Ba Ba O O O V O Ba O V O O O Ba Ba O O O V O Ba O V O O O Ba Ba O O O V O Ba O V O O O Ba Ba O O O V O Ba O V O O O Ba Ba O O O V O Ba O V O O O Ba O O Nb Nb O O O O O O Nb Nb O O O O Nb Nb O O O O O O Nb Nb O O O O Nb Nb O O O O O O Nb Nb O O O O Nb Nb O O O O O O Nb Nb O O O O Nb Nb O O O O O O Nb Nb O O O O Nb Nb O O O O O O Nb Nb O O", "substrate_atoms": 78, "positions_from_the_learned_potential_A": [[2.88, 4.98, 7.46], [4.27, 2.44, 7.92], [1.5, 2.48, 7.92], [2.85, 0.06, 7.91], [2.88, 1.66, 8.51], [5.75, 9.95, 9.93], [0.0, 3.33, 10.0], [2.88, 1.64, 10.22], [5.75, 0.0, 11.64], [1.48, 4.17, 12.2], [4.27, 4.17, 12.2], [5.75, 1.62, 12.2], [2.88, 1.66, 12.78], [5.75, 3.32, 14.41], [1.4, 0.81, 14.98], [4.35, 0.81, 14.98], [2.88, 3.36, 14.98], [5.75, 0.0, 15.57], [0.0, 3.32, 17.01], [2.88, 1.66, 17.14], [2.88, 4.98, 17.27], [5.75, 3.32, 18.72], [4.35, 2.51, 19.3], [1.4, 2.51, 19.3], [5.75, 4.94, 19.3], [0.0, 0.0, 19.87], [2.88, 1.66, 21.5], [1.4, 4.13, 22.08], [4.35, 4.13, 22.08], [5.75, 1.7, 22.08], [5.75, 3.32, 22.64], [2.78, 1.61, 23.99], [0.04, 9.9, 24.24], [5.73, 3.39, 24.33], [2.86, 1.55, 25.7], [1.48, 0.76, 26.31], [4.24, 0.7, 26.24], [2.93, 3.13, 26.29], [5.71, 3.19, 26.82], [0.01, 9.96, 7.46], [1.39, 7.42, 7.92], [4.38, 7.46, 7.92], [5.73, 5.04, 7.91], [0.0, 6.64, 8.51], [2.87, 4.97, 9.93], [2.88, 8.31, 10.0], [0.0, 6.62, 10.22], [2.88, 4.98, 11.64], [4.35, 9.15, 12.2], [1.4, 9.15, 12.2], [2.88, 6.6, 12.2], [0.0, 6.64, 12.78], [2.88, 8.3, 14.41], [4.27, 5.79, 14.98], [1.48, 5.79, 14.98], [5.75, 8.35, 14.98], [2.88, 4.98, 15.57], [2.88, 8.3, 17.01], [5.75, 6.64, 17.14], [5.75, 9.96, 17.27], [2.88, 8.3, 18.72], [1.48, 7.49, 19.3], [4.27, 7.49, 19.3], [2.88, 9.92, 19.3], [2.88, 4.98, 19.87], [5.75, 6.64, 21.5], [4.27, 9.11, 22.08], [1.48, 9.11, 22.08], [2.88, 6.68, 22.08], [2.88, 8.3, 22.67], [0.02, 7.17, 24.48], [2.88, 4.88, 24.3], [2.87, 8.32, 24.36], [0.01, 6.6, 26.09], [4.36, 5.73, 26.36], [1.32, 5.59, 26.31], [0.1, 7.85, 27.38], [2.92, 8.3, 27.04], [4.15, 4.11, 46.29], [1.27, 9.25, 46.3], [2.47, 3.06, 45.59], [5.35, 0.35, 45.58], [1.19, 1.72, 45.62], [4.06, 1.68, 45.63], [5.44, 9.79, 43.78], [2.57, 3.58, 43.78], [1.61, 1.44, 42.44], [4.48, 1.97, 42.44], [0.17, 0.47, 42.03], [3.04, 2.95, 42.04], [3.91, 9.51, 41.28], [1.04, 3.87, 41.28], [5.68, 1.37, 40.19], [2.8, 2.04, 40.19], [3.67, 0.46, 39.43], [0.81, 2.94, 39.43], [2.23, 9.46, 39.03], [5.11, 3.92, 39.04], [1.35, 2.28, 37.72], [4.21, 1.14, 37.72], [3.32, 3.92, 36.4], [0.44, 9.45, 36.39], [1.88, 2.95, 36.01], [4.75, 0.47, 36.01], [5.63, 2.04, 35.24], [2.76, 1.38, 35.24], [1.66, 3.89, 34.16], [4.53, 9.52, 34.13], [5.37, 2.95, 33.48], [2.5, 0.47, 33.46], [3.94, 2.01, 32.98], [1.08, 1.45, 32.99], [3.05, 9.68, 31.76], [0.2, 3.78, 31.82], [4.62, 1.67, 30.11], [1.7, 1.8, 30.11], [3.15, 0.44, 30.06], [0.29, 3.04, 30.14], [1.54, 9.34, 29.25], [4.41, 4.02, 29.23], [4.15, 9.09, 46.29], [1.27, 4.27, 46.3], [2.47, 8.04, 45.59], [5.35, 5.33, 45.58], [1.19, 6.7, 45.62], [4.06, 6.66, 45.63], [5.44, 4.81, 43.78], [2.57, 8.56, 43.78], [1.61, 6.42, 42.44], [4.48, 6.95, 42.44], [0.17, 5.45, 42.03], [3.04, 7.93, 42.04], [3.91, 4.53, 41.28], [1.04, 8.85, 41.28], [5.68, 6.36, 40.19], [2.8, 7.02, 40.19], [3.67, 5.44, 39.43], [0.81, 7.92, 39.43], [2.23, 4.48, 39.03], [5.11, 8.9, 39.04], [1.35, 7.26, 37.72], [4.21, 6.12, 37.72], [3.32, 8.9, 36.4], [0.44, 4.47, 36.39], [1.88, 7.93, 36.01], [4.75, 5.46, 36.01], [5.63, 7.02, 35.24], [2.76, 6.36, 35.24], [1.61, 8.86, 34.13], [4.48, 4.52, 34.16], [5.4, 7.96, 33.23], [2.52, 5.48, 33.39], [3.94, 6.92, 33.0], [1.08, 6.45, 32.99], [2.97, 4.9, 31.57], [5.74, 8.38, 31.45], [4.22, 6.68, 29.51], [1.48, 6.67, 29.57], [3.09, 5.25, 29.74], [0.24, 8.01, 29.43], [1.42, 4.16, 29.12], [4.24, 9.26, 29.1]], "relaxed_positions_A": [[2.88, 4.98, 7.46], [4.27, 2.44, 7.92], [1.5, 2.48, 7.92], [2.85, 0.06, 7.91], [2.88, 1.66, 8.51], [5.75, 9.95, 9.93], [0.0, 3.33, 10.0], [2.88, 1.64, 10.22], [5.75, 0.0, 11.64], [1.48, 4.17, 12.2], [4.27, 4.17, 12.2], [5.75, 1.62, 12.2], [2.88, 1.66, 12.78], [5.75, 3.32, 14.41], [1.4, 0.81, 14.98], [4.35, 0.81, 14.98], [2.88, 3.36, 14.98], [5.75, 0.0, 15.57], [0.0, 3.32, 17.01], [2.88, 1.66, 17.14], [2.88, 4.98, 17.27], [5.75, 3.32, 18.72], [4.35, 2.51, 19.3], [1.4, 2.51, 19.3], [5.75, 4.94, 19.3], [0.0, 0.0, 19.87], [2.88, 1.66, 21.5], [1.4, 4.13, 22.08], [4.35, 4.13, 22.08], [5.75, 1.7, 22.08], [5.75, 3.32, 22.64], [2.79, 1.63, 24.01], [0.04, 9.92, 24.22], [5.73, 3.39, 24.33], [2.86, 1.54, 25.72], [1.48, 0.74, 26.33], [4.25, 0.7, 26.25], [2.92, 3.12, 26.32], [5.71, 3.18, 26.82], [0.01, 9.96, 7.46], [1.39, 7.42, 7.92], [4.38, 7.46, 7.92], [5.73, 5.04, 7.91], [0.0, 6.64, 8.51], [2.87, 4.97, 9.93], [2.88, 8.31, 10.0], [0.0, 6.62, 10.22], [2.88, 4.98, 11.64], [4.35, 9.15, 12.2], [1.4, 9.15, 12.2], [2.88, 6.6, 12.2], [0.0, 6.64, 12.78], [2.88, 8.3, 14.41], [4.27, 5.79, 14.98], [1.48, 5.79, 14.98], [5.75, 8.35, 14.98], [2.88, 4.98, 15.57], [2.88, 8.3, 17.01], [5.75, 6.64, 17.14], [5.75, 9.96, 17.27], [2.88, 8.3, 18.72], [1.48, 7.49, 19.3], [4.27, 7.49, 19.3], [2.88, 9.92, 19.3], [2.88, 4.98, 19.87], [5.75, 6.64, 21.5], [4.27, 9.11, 22.08], [1.48, 9.11, 22.08], [2.88, 6.68, 22.08], [2.88, 8.3, 22.67], [-0.0, 7.16, 24.5], [2.88, 4.87, 24.29], [2.86, 8.32, 24.36], [0.01, 6.58, 26.1], [4.36, 5.7, 26.39], [1.33, 5.59, 26.32], [0.1, 7.85, 27.4], [2.93, 8.31, 27.02], [4.14, 4.12, 46.29], [1.26, 9.26, 46.3], [2.46, 3.07, 45.59], [5.34, 0.36, 45.58], [1.18, 1.73, 45.62], [4.05, 1.69, 45.63], [5.43, 9.8, 43.78], [2.56, 3.59, 43.78], [1.59, 1.45, 42.45], [4.47, 1.98, 42.44], [0.16, 0.48, 42.04], [3.03, 2.96, 42.04], [3.9, 9.52, 41.28], [1.03, 3.88, 41.28], [5.67, 1.38, 40.19], [2.78, 2.05, 40.2], [3.66, 0.47, 39.43], [0.79, 2.95, 39.43], [2.22, 9.47, 39.03], [5.09, 3.93, 39.05], [1.34, 2.29, 37.72], [4.2, 1.15, 37.72], [3.31, 3.93, 36.41], [0.43, 9.46, 36.4], [1.87, 2.96, 36.01], [4.74, 0.48, 36.01], [5.62, 2.05, 35.25], [2.75, 1.38, 35.25], [1.65, 3.9, 34.17], [4.51, 9.53, 34.14], [5.37, 2.97, 33.48], [2.5, 0.47, 33.45], [3.94, 2.02, 32.99], [1.08, 1.46, 33.0], [3.05, 9.7, 31.76], [0.19, 3.78, 31.82], [4.61, 1.68, 30.1], [1.69, 1.79, 30.12], [3.16, 0.45, 30.05], [0.29, 3.05, 30.13], [1.54, 9.35, 29.25], [4.4, 4.01, 29.24], [4.14, 9.1, 46.29], [1.26, 4.28, 46.3], [2.46, 8.05, 45.59], [5.34, 5.34, 45.58], [1.18, 6.71, 45.62], [4.05, 6.67, 45.63], [5.43, 4.82, 43.78], [2.56, 8.57, 43.78], [1.59, 6.43, 42.45], [4.47, 6.96, 42.44], [0.16, 5.46, 42.04], [3.03, 7.94, 42.04], [3.9, 4.54, 41.28], [1.03, 8.86, 41.28], [5.67, 6.36, 40.19], [2.78, 7.03, 40.2], [3.66, 5.45, 39.43], [0.79, 7.93, 39.43], [2.22, 4.49, 39.03], [5.09, 8.91, 39.05], [1.34, 7.27, 37.72], [4.2, 6.13, 37.72], [3.31, 8.91, 36.41], [0.43, 4.48, 36.4], [1.87, 7.94, 36.01], [4.74, 5.46, 36.01], [5.62, 7.03, 35.25], [2.75, 6.37, 35.25], [1.6, 8.87, 34.13], [4.47, 4.53, 34.16], [5.4, 7.97, 33.24], [2.52, 5.49, 33.37], [3.93, 6.94, 33.0], [1.07, 6.46, 33.0], [2.97, 4.89, 31.58], [5.73, 8.4, 31.47], [4.24, 6.68, 29.54], [1.49, 6.68, 29.57], [3.1, 5.26, 29.74], [0.24, 8.01, 29.42], [1.42, 4.16, 29.13], [4.24, 9.25, 29.11]], "largest_force_eV_per_A": 0.066}, "run_times": ["structure search with the learned potential PET-MAD and D3 (162 atoms): 361 s on 16 vCPUs (AMD EPYC).", "r²SCAN+rVV10 potentials and edges of a bulk crystal in our DFT code, 2 runs (13 to 14 atoms): 6 to 8 s each on 16 vCPUs (AMD EPYC, Intel Xeon).", "HSE06 band edges of a bulk crystal in our DFT code, 2 runs (13 to 14 atoms): 19 to 21 s each on 16 vCPUs (AMD EPYC, Intel Xeon).", "r²SCAN+rVV10 relaxation of a slab in our DFT code, 3 runs (78 to 162 atoms): 61 to 451 s each on 16 vCPUs (AMD EPYC).", "r²SCAN+rVV10 single point of a slab in our DFT code, 3 runs (78 to 162 atoms): 28 to 89 s each on 16 vCPUs (AMD EPYC)."]}